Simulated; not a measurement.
{"series": "Adsorption of HBr on amorphous Al₂O₃", "what_changes": "how the surface is ended", "about": "These values are gathered from the members' own records, and the series may have further members that aren't given here. A pair of members is compared in the methods that have both. The methods disagree on it if two put it in opposite orders, each by more than any stated margin, and it's otherwise too close to tell if one is within that margin. Signs are counted likewise. A percentage is null where the mean size is within the margin. Agreement between methods doesn't show that they're right.", "quantities": [{"quantity": "adsorption energy, in eV", "methods_and_checks": ["Plane-wave PAW DFT, with one adsorbate in a periodic slab's cell. A learned potential proposed the poses, r²SCAN+rVV10 relaxed the best, and the other functionals took its lowest structure, which they relaxed again on metals and left as it was elsewhere, so another form may be lower in them. Each value is for the lowest structure found in which the adsorbate stays whole, counted from the clean slab and the free adsorbate, and is negative for binding. A member that reacted in every start, or in effect in its lowest structure, is missing. Reactions weren't searched for and no barrier was calculated, so a member with no remark on a lower product may be only metastable too. Members can also differ in their cell, as each one's coverage shows, and unlike surfaces in their slab's thickness and in how fully they're ended."], "members": [{"member": "bare amorphous Al₂O₃", "note": "0.9 per nm²; Br partly bonded to the surface's Al at 2.97 Å, hydrogen-bonded; the search also met a lower product of a reaction, at -2.39 eV in r²SCAN+rVV10; its class is unchecked against measurements. ", "r²SCAN+rVV10": -0.59, "rev-vdW-DF2": -0.51, "RPBE-D3": -0.52, "HSE06-D3": -0.63, "ωB97M-V": -0.59}, {"member": "amorphous Al₂O₃ with 7.2 F per nm²", "note": "0.9 per nm²; Br bonded to the surface's Al at 2.65 Å, hydrogen-bonded, with 1 Al–F bond of the slab opened; counted from a metastable form of the clean slab; its class is unchecked against measurements", "r²SCAN+rVV10": -0.64, "rev-vdW-DF2": -0.59, "RPBE-D3": -0.59, "HSE06-D3": -0.66, "ωB97M-V": -0.56}, {"member": "amorphous Al₂O₃ with 7.2 OH per nm²", "note": "0.9 per nm²; hydrogen-bonded; counted from a metastable form of the clean slab; the search also met a lower product of a reaction, at -1.45 eV in r²SCAN+rVV10; its class is unchecked against measurements", "r²SCAN+rVV10": -0.52, "rev-vdW-DF2": -0.47, "RPBE-D3": -0.5, "HSE06-D3": -0.54, "ωB97M-V": -0.44}], "agreement": {"margin": 0.05, "all methods": {"on_each_member's_sign": {"agree": 3, "disagree": 0}, "on_each_pair's_order": {"agree": 1, "disagree": 0, "too_close_to_tell": 2}}, "rev-vdW-DF2 against r²SCAN+rVV10": {"on_each_member's_sign": {"agree": 3, "disagree": 0}, "on_each_pair's_order": {"agree": 1, "disagree": 0, "too_close_to_tell": 2}, "mean_difference": 0.06, "mean_absolute_difference_as_percent_of_the_mean_size": 10.3, "mean_absolute_difference_in_changes_between_members_as_percent_of_their_mean_size": 25.0}, "RPBE-D3 against r²SCAN+rVV10": {"on_each_member's_sign": {"agree": 3, "disagree": 0}, "on_each_pair's_order": {"agree": 1, "disagree": 0, "too_close_to_tell": 2}, "mean_difference": 0.0467, "mean_absolute_difference_as_percent_of_the_mean_size": 8.0, "mean_absolute_difference_in_changes_between_members_as_percent_of_their_mean_size": 41.7}, "HSE06-D3 against r²SCAN+rVV10": {"on_each_member's_sign": {"agree": 3, "disagree": 0}, "on_each_pair's_order": {"agree": 2, "disagree": 0, "too_close_to_tell": 1}, "mean_difference": -0.0267, "mean_absolute_difference_as_percent_of_the_mean_size": 4.6, "mean_absolute_difference_in_changes_between_members_as_percent_of_their_mean_size": 16.7}, "ωB97M-V against r²SCAN+rVV10": {"on_each_member's_sign": {"agree": 3, "disagree": 0}, "on_each_pair's_order": {"agree": 2, "disagree": 0, "too_close_to_tell": 1}, "mean_difference": 0.0533, "mean_absolute_difference_as_percent_of_the_mean_size": 9.1, "mean_absolute_difference_in_changes_between_members_as_percent_of_their_mean_size": 66.7}}}]}